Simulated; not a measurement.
{"title": "Ordered monolayers of R–SH (R = octadecyl) on bare ZrN(100)", "method": "Plane-wave PAW DFT in VASP 6.6.1, at 0 K with no vibrations. rev-vdW-DF2 relaxed the structures, and r²SCAN+rVV10, optB88-vdW and BEEF-vdW are single points on those. The three vdW-DFs use VASP's recommended PAW datasets at 500 eV, and r²SCAN+rVV10 harder ones at 600 eV. The single points have real-space projectors, a dipole correction and on a metal a finer mesh of k-points than the relaxations. Smearing is Gaussian, of 0.15 eV on a metal and otherwise 0.03, and energies are extrapolated to none. At each density, rigid molecules with extended chains were packed from random starts, the learned potential PET-MAD-S with D3 relaxed and varied the best of those, and DFT relaxed the lowest few. The free molecule is the lowest of up to four conformers, with its chain extended.", "known_errors": "This kind of calculation missed our marks against measured monolayers, each of which was compared at its measured density, or else at the one with the lowest energy per molecule. For 33 layers the change of work function was off by 0.5 to 0.6 eV (69 to 87%, by the functional), mostly too negative, which is about as poor as guessing one value. Only 8 of those were measured from a clean face, and there rev-vdW-DF2 was off by 0.4 eV (56%). The tilts of 22 were off by 23° (109%), mostly too large. The thicknesses of 13 were off by 18%, and the densities of 18 by 19%, both mostly too small. The energies are unchecked. A second, harder search of 55 random layers found a packing over 0.1 eV lower for 3 of them, by up to 0.3 eV (16%). It moved their changes of work function, which depend strongly on the packing, by about 0.14 eV (12%) on average, and by up to 1.6 eV. Finer k-points moved 16 layers' energies by at most 0.02 eV (0.3% on average). The layer is a perfect crystal with at most three molecules in its cell, on a flat face. So small a cell can space the heads unevenly, which overstates a layer's crowding. A real layer has disordered chains, domains and pinholes, and may rebuild the face, as thiolates do on Cu, Ag and Au by binding adatoms. The search started from the stated form of the head, with acidic protons free to move, so another form may be lower. No barrier to forming the layer, or to its falling apart, was calculated. The energies leave out the entropy that a gas loses on binding, and any solvent, so they don't by themselves say which density forms. ", "face": {"name": "bare ZrN(100)", "made": "The slab was cut from the bulk crystal, with 4 atomic layers. The lowest 2 are held at the bulk's places. It keeps the lattice constants of r²SCAN+rVV10, and was relaxed again in each layer's own cell.", "known_error": "This slab is thin: with four more planes, one layer's change of work function went from 0.13 to 0.28 eV, and the energy moved by at most 0.05 eV (4%)."}, "molecule": {"formula": "C₁₈H₃₈S", "smiles": "SCCCCCCCCCCCCCCCCCC", "R": "octadecyl"}, "equation": "R–SH → RS* + ½ H₂", "notation": "* marks what is on the face, and a negative energy is downhill from the clean face and the gas. A tilt is from the face's normal, and the thickness runs from the clean face's highest atom to each molecule's highest, both other than H, and is averaged over the cell's molecules. The change of work function is that of the vacuum level over the face, against that under the slab.", "layers": [{"molecules_per_nm²": 4.77, "area_per_molecule_Å²": 21.0, "molecules_in_the_cell": 1, "k_points": "9×9", "energy_of_the_equation_per_molecule_eV": {"rev-vdW-DF2": -3.28, "r²SCAN+rVV10": -3.45, "optB88-vdW": -3.98, "BEEF-vdW": -2.85}, "energy_per_area_in_rev-vdW-DF2_eV_per_nm²": -15.6, "change_of_work_function_eV": {"rev-vdW-DF2": 0.87, "r²SCAN+rVV10": 1.05, "optB88-vdW": 0.94, "BEEF-vdW": 0.97}, "work_function_of_the_clean_slab_eV": {"rev-vdW-DF2": 2.73, "r²SCAN+rVV10": 2.29, "optB88-vdW": 2.71, "BEEF-vdW": 2.72}, "tilt_of_each_tail_degrees": [28], "thickness_Å": 22.4, "gauche_bonds_within_the_cell's_tails": 0, "each_molecule's_bonds_to_the_face_Å": ["S–Zr 2.72, S–Zr 2.75"], "packings_relaxed_with_the_potential": 50, "DFT's_other_packings_above_it_eV_per_molecule": [0.01, 0.17]}, {"molecules_per_nm²": 3.82, "area_per_molecule_Å²": 26.2, "molecules_in_the_cell": 2, "k_points": "4×9", "energy_of_the_equation_per_molecule_eV": {"rev-vdW-DF2": -3.41, "r²SCAN+rVV10": -3.66, "optB88-vdW": -4.14, "BEEF-vdW": -2.78}, "energy_per_area_in_rev-vdW-DF2_eV_per_nm²": -13.0, "change_of_work_function_eV": {"rev-vdW-DF2": 0.93, "r²SCAN+rVV10": 1.1, "optB88-vdW": 0.98, "BEEF-vdW": 1.01}, "work_function_of_the_clean_slab_eV": {"rev-vdW-DF2": 2.73, "r²SCAN+rVV10": 2.28, "optB88-vdW": 2.7, "BEEF-vdW": 2.71}, "tilt_of_each_tail_degrees": [49, 49], "thickness_Å": 17.2, "gauche_bonds_within_the_cell's_tails": 0, "each_molecule's_bonds_to_the_face_Å": ["S–Zr 2.74, S–Zr 2.74", "S–Zr 2.70, S–Zr 2.78"], "packings_relaxed_with_the_potential": 80, "DFT's_other_packings_above_it_eV_per_molecule": [0.02, 0.08]}, {"molecules_per_nm²": 3.18, "area_per_molecule_Å²": 31.4, "molecules_in_the_cell": 1, "k_points": "6×10", "energy_of_the_equation_per_molecule_eV": {"rev-vdW-DF2": -3.32, "r²SCAN+rVV10": -3.57, "optB88-vdW": -4.05, "BEEF-vdW": -2.71}, "energy_per_area_in_rev-vdW-DF2_eV_per_nm²": -10.6, "change_of_work_function_eV": {"rev-vdW-DF2": 0.83, "r²SCAN+rVV10": 0.99, "optB88-vdW": 0.88, "BEEF-vdW": 0.89}, "work_function_of_the_clean_slab_eV": {"rev-vdW-DF2": 2.73, "r²SCAN+rVV10": 2.28, "optB88-vdW": 2.71, "BEEF-vdW": 2.71}, "tilt_of_each_tail_degrees": [57], "thickness_Å": 14.7, "gauche_bonds_within_the_cell's_tails": 0, "each_molecule's_bonds_to_the_face_Å": ["S–Zr 2.73, S–Zr 2.77"], "packings_relaxed_with_the_potential": 68, "DFT's_other_packings_above_it_eV_per_molecule": [0.01, 0.08]}], "between_the_densities": {"molecules_per_nm²_with_the_lowest_energy_per_molecule": {"rev-vdW-DF2": 3.82, "r²SCAN+rVV10": 3.82, "optB88-vdW": 3.82, "BEEF-vdW": 4.77}, "one_density_is_within_0.05_eV_of_the_lowest_in_every_method": false, "energy_of_each_added_molecule_eV": {"from 3.18 to 3.82 per nm²": {"rev-vdW-DF2": -3.8, "r²SCAN+rVV10": -4.1, "optB88-vdW": -4.6, "BEEF-vdW": -3.2}, "from 3.82 to 4.77 per nm²": {"rev-vdW-DF2": -2.8, "r²SCAN+rVV10": -2.6, "optB88-vdW": -3.3, "BEEF-vdW": -3.1}}, "note": "An added molecule's energy is a small difference between two layers, which magnifies their errors several times."}, "structure_of_one_layer": {"molecules_per_nm²": 4.77, "cell_Å": [[4.488, 0.898, 0.0], [-0.898, 4.488, 0.0], [0.0, 0.0, 48.0]], "atoms_Å": ["Zr -0.45 2.24 1.00 held", "N 1.80 2.69 1.00 held", "Zr 1.80 2.69 3.29 held", "N -0.45 2.24 3.29 held", "Zr -0.45 2.24 5.58", "N 1.78 2.70 5.66", "Zr 1.78 2.70 7.92", "N 2.30 0.52 7.81", "Zr 2.24 0.45 1.00 held", "N 0.00 0.00 1.00 held", "Zr 0.00 0.00 3.29 held", "N 2.24 0.45 3.29 held", "Zr 2.25 0.46 5.58", "N 0.01 -0.01 5.66", "Zr 0.01 -0.01 7.92", "N -0.50 2.17 7.79", "S 1.18 -1.11 10.12", "C 1.99 0.11 11.22", "C 2.68 -0.58 12.39", "C 3.29 0.39 13.39", "C 3.92 -0.32 14.59", "C 4.53 0.63 15.62", "C 5.15 -0.10 16.82", "C 5.75 0.84 17.86", "C 6.36 0.10 19.06", "C 6.96 1.04 20.11", "C 7.56 0.31 21.30", "C 8.16 1.24 22.35", "C 8.76 0.51 23.55", "C 9.35 1.45 24.61", "C 9.95 0.72 25.81", "C 10.52 1.66 26.87", "C 11.12 0.93 28.07", "C 11.64 1.88 29.15", "C 12.24 1.15 30.36", "H 2.73 0.70 10.63", "H 1.22 0.82 11.57", "H 3.47 -1.25 12.00", "H 1.94 -1.23 12.90", "H 2.51 1.09 13.76", "H 4.05 1.02 12.89", "H 4.70 -1.02 14.23", "H 3.16 -0.95 15.08", "H 5.30 1.26 15.14", "H 3.75 1.33 15.98", "H 4.37 -0.73 17.30", "H 5.93 -0.80 16.46", "H 4.97 1.54 18.22", "H 6.52 1.47 17.39", "H 5.59 -0.53 19.53", "H 7.14 -0.59 18.70", "H 6.17 1.74 20.47", "H 7.73 1.68 19.64", "H 6.79 -0.33 21.77", "H 8.35 -0.39 20.94", "H 8.93 1.88 21.88", "H 7.37 1.94 22.71", "H 7.98 -0.13 24.02", "H 9.55 -0.19 23.20", "H 8.56 2.14 24.96", "H 10.13 2.08 24.14", "H 10.74 0.03 25.46", "H 9.17 0.07 26.27", "H 11.29 2.31 26.41", "H 9.71 2.34 27.21", "H 10.35 0.26 28.51", "H 11.93 0.27 27.73", "H 10.82 2.53 29.49", "H 12.40 2.55 28.71", "H 12.61 1.86 31.11", "H 13.08 0.51 30.05", "H 11.49 0.50 30.84"]}, "run_times": ["rev-vdW-DF2 relaxation of a molecule in VASP, with the learned potential PET-MAD-S choosing the steps, 2 runs (57 atoms): 484 to 577 s each on 32 vCPUs (AMD EPYC).", "single points of a molecule in VASP, in rev-vdW-DF2, optB88-vdW, BEEF-vdW (57 atoms): 556 s on 32 vCPUs (AMD EPYC).", "single points of a molecule in VASP, in r²SCAN+rVV10 (57 atoms): 564 s on 32 vCPUs (AMD EPYC).", "rev-vdW-DF2 relaxation of a molecule in VASP, with the learned potential PET-MAD-S choosing the steps (2 atoms): 160 s on 8 vCPUs (AMD EPYC).", "single points of a molecule in VASP, in rev-vdW-DF2, optB88-vdW, BEEF-vdW (2 atoms): 206 s on 8 vCPUs (AMD EPYC).", "single points of a molecule in VASP, in r²SCAN+rVV10 (2 atoms): 183 s on 8 vCPUs (AMD EPYC).", "search over packings with the learned potential PET-MAD-S and D3, 2 runs (72 to 80 atoms): 294 to 321 s each on 16 vCPUs (AMD EPYC).", "rev-vdW-DF2 relaxation in VASP, with the learned potential PET-MAD-S choosing the steps, 10 runs (72 to 152 atoms): 1,193 to 6,423 s each on 32 vCPUs (AMD EPYC, Intel Xeon).", "rev-vdW-DF2 relaxation in VASP, with the learned potential PET-MAD-S choosing the steps, 7 runs (16 to 40 atoms): 523 to 2,084 s each on 16 vCPUs (AMD EPYC, Intel Xeon).", "single points in VASP, in rev-vdW-DF2, optB88-vdW, BEEF-vdW, 4 runs (72 to 152 atoms): 1,917 to 5,113 s each on 32 vCPUs (AMD EPYC, Intel Xeon).", "single points in VASP, in r²SCAN+rVV10, 6 runs (16 to 152 atoms): 1,138 to 4,005 s each on 32 vCPUs (AMD EPYC, Intel Xeon).", "single points in VASP, in rev-vdW-DF2, with spin, 3 runs (72 to 152 atoms): 755 to 1,561 s each on 32 vCPUs (AMD EPYC, Intel Xeon).", "single points in VASP, in rev-vdW-DF2, optB88-vdW, BEEF-vdW, 4 runs (16 to 40 atoms): 1,608 to 5,045 s each on 16 vCPUs (AMD EPYC, Intel Xeon).", "search over packings with the learned potential PET-MAD-S and D3 (152 atoms): 489 s on 32 vCPUs (Intel Xeon)."]}